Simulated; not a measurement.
{"film": "amorphous Ga–Zn oxide (Ga:Zn = 5:1)", "defect": "two H in an oxygen vacancy", "series": "Pairs of H in oxygen vacancies in amorphous Ga–Zn oxide (Ga:Zn = 5:1), from site to site", "method": "Plane-wave PAW DFT in our DFT code, at the one k-point (¼, ¼, ¼) and at the film's own fixed lattice. r²SCAN found the structures, with the middle of a smooth cutoff at 330 eV in the searches and then at 540 eV. HSE06, DD-PBE0 and HISS are single points at those structures, at 510 eV. DD-PBE0 has 1/ε∞ = 0.309 of exact exchange, by the film's calculated ε∞, and HISS is a double range-separated hybrid. An even number of electrons was relaxed without spin, and then tested for a lower magnetic state in r²SCAN, but in the hybrids only at saddles with a narrow gap. \"HSE06, relaxed\" is no single point, but has each structure converged again in HSE06. At each charge DFT relaxed starting structures about the site, and for a full shell that stayed there a learned potential proposed more. The lowest form at the site was taken, which needn't be the lowest in the cell. Where hops were searched, it then settled, step by step, into any lower minimum that it reaches with its electrons kept, either over less than 0.2 eV or, if that minimum is no hop away, by a way no higher than its lowest hop. Values are for the settled form unless they say otherwise. At charge 0 only forms with both H on metals were searched, and others may lie lower. At +2, which was searched less widely, the pair is H₂, or one H on metal with a hydroxyl near it. A hop moves an O or H by over 1.5 Å to another site, or changes what an H is bonded to. It keeps any trapped electrons at every minimum and saddle on its way, and in r²SCAN has a barrier back of at least 0.15 eV. Its barrier is r²SCAN's highest saddle over the start, with no zero-point energy or correction for images. Where it has several, those within 0.1 eV of that one were tested too, and some lower ones, as where its prefactor is large. Its rate adds the waiting time over any of them that lengthens the wait by a quarter or more in some method. An untested one may still be the slowest. A rate is along that one way, and counts no time in any minimum but the start. A hop's end may fall further. A single hop may be undone, so these aren't the activation energies of diffusion. Climbing-image nudged elastic bands (NEBs) ran towards the likeliest neighbouring minima. A saddle was sought at each hump, and any that converged was relaxed down both sides, until saddles, or NEBs with no hump, joined the two ends, or a few rounds had run. The lowest hops found are given, with each sort of end in turn. Rates are from harmonic transition-state theory with quantum modes and no thermal expansion, times Skodje and Truhlar's tunnelling factor for a parabolic barrier. A prefactor is one saddle's rate divided by exp(−barrier/kT), so it includes the zero-point energy, which the barrier leaves out. Every method's rate has r²SCAN's prefactor, in which any other mode within 15 cm⁻¹ of zero counts as 15. The modes are the whole cell's, at the lower cutoff. Structures and charges are r²SCAN's. In, Ga and Zn count as bonded to O within 2.65, 2.35 and 2.5 Å, and to H within 2.45, 2.2 and 2.25. A bond to O is broken or made if it passes that by 0.15 Å on both sides. Coordinates are in Å from the O, the vacant site, the H or the middle of two H.", "film's_making": "The film is modelled by 8 cubic, periodic and stoichiometric cells of 174 atoms, with no surface and no hydrogen of their own. A learned potential cooled each from a melt, at 10 K/ps from 1,900 to 700 K, at no pressure. r²SCAN relaxed the cells to zero pressure, though a cube keeps a shear stress of about 1 GPa, and aged them: it put a vacancy (neutral, and +2) or a proton at each O, or a hydride beside each metal atom, relaxed, undid that and relaxed again, and kept any form that was over 0.04 eV lower with no O–O or metal–metal bond. A wider search can still find lower ones. A sputtered or ALD film isn't made so, and its structure may differ.", "known_errors": "At 34 sites r²SCAN's search was repeated with twice the effort and another seed. Of their 50 lowest barriers, 37 stayed within 0.05 eV. The rest moved by a median of 24%, and three several-fold, mostly as the defect began in another form. At the full cutoff and with opposite finite differences, 12 hops' r²SCAN prefactors moved by 0.08 of a decade (root mean square; 20%), but the harmonic approximation itself wasn't tested. Converged again in cells eight times as large, in r²SCAN at the lower cutoff, 61 barriers moved by 0.10 eV (root mean square; 12% of their mean), and most where the defect rearranges the film widely. Nine more had saddles whose filled level lay over r²SCAN's conduction edge or within 0.3 eV of it, and at least four of those ionised. Even with their electrons kept at the defect, the nine fell by 25% on average (17% in HSE06 at those structures), and two by over 75%. At the same structures, 31 r²SCAN barriers differed in VASP by 0.05 eV (root mean square; 6%). Against the RPA at the same structures, 36 barriers of defects with H were on average 12% lower in r²SCAN, and 7 to 8% in HSE06 and DD-PBE0, while HISS's scattered by 12%. For 24 of bare vacancies, the root mean square difference was 5% in HSE06 and DD-PBE0, 10% in r²SCAN and 14% in HISS.", "lab_check": "We found no measured barrier or rate that is known to be this defect's, so these values are unchecked. Models of films' anneals and transistors' drift that were built on like calculations have missed their tests against measurements.", "cell": {"atoms": "Ga60 Zn12 O102", "side_Å": 12.89, "film's_density_g/cm³": 5.2}, "site": "cell 2, site 108 (Ga3), an O that was chosen at random, apart from its cell's others", "charges": [{"charge": "0", "start": {"vacant_O_site_in_the_perfect_film": {"its_metals_(and_how_many_O_each_has)": "Ga at 1.79 Å (4 O), Ga at 1.88 Å (4 O), Ga at 1.91 Å (5 O)", "Bader_charge_e": -1.31, "electron's_potential_energy_over_the_mean_at_O_eV": -0.79}, "hydrogen_is": "two H on metals", "hydrogen": [{"nearest_O_Å": 2.504, "its_metals": "Ga at 1.69 Å (3 O), Ga at 1.73 Å (4 O)", "other_H_Å": 2.311, "Bader_charge_e": -0.44}, {"nearest_O_Å": 2.396, "its_metals": "Ga at 1.61 Å (3 O), Ga at 1.76 Å (3 O)", "other_H_Å": 2.311, "Bader_charge_e": -0.45}]}, "search": "91 relaxations at neighbouring places, 20 NEBs and 24 saddles", "hops": [{"hop": "H moves among the metals", "saddles_on_the_way": 1, "H_moves_Å": [1.29, 3.27], "film's_change": {"furthest_move": "Zn by 1.44 Å", "move_over_0.5_Å": "3 Zn, 2 Ga and 7 O", "bonds_broken": "4 Ga–O and 2 Zn–O", "bonds_made": "3 Ga–O and 1 Zn–O"}, "saddle": {"its_unstable_mode_moves_most": "H", "hydrogen": [{"nearest_O_Å": 2.355, "its_metals": "Ga at 1.54 Å (3 O), Ga at 1.95 Å (3 O)", "other_H_Å": 2.775, "Bader_charge_e": -0.41}, {"nearest_O_Å": 2.379, "its_metals": "Zn at 1.77 Å (3 O), Ga at 1.89 Å (3 O)", "other_H_Å": 2.775, "Bader_charge_e": -0.49}], "atoms_within_3.5_Å_of_the_moving_H_xyz": "H 0.00 0.00 0.00; Zn 0.08 1.37 1.11; Ga 0.75 -1.40 1.02; Zn 1.37 -0.47 -1.76; O 1.19 0.03 2.06; O 1.27 -2.00 -0.60; O -2.13 0.18 -1.56; O -1.79 1.65 1.16; H -0.97 -2.32 1.17; Ga -2.83 0.75 -0.01; O 2.73 0.88 -0.76; O -0.15 -0.07 -3.06; Ga -1.27 1.47 -2.60; O 0.68 3.22 0.91; Zn -1.64 -1.33 -2.77", "imaginary_wavenumber_cm⁻¹": 178}, "end": {"hydrogen_is": "two H on metals", "hydrogen": [{"nearest_O_Å": 2.485, "its_metals": "Ga at 1.55 Å (3 O), Ga at 1.88 Å (3 O)", "other_H_Å": 4.29, "Bader_charge_e": -0.43}, {"nearest_O_Å": 2.61, "its_metals": "Zn at 1.70 Å (4 O), Zn at 1.72 Å (3 O)", "other_H_Å": 4.29, "Bader_charge_e": -0.47}]}, "end_over_the_start_eV": {"r²SCAN": 0.59, "HSE06": 0.61, "DD-PBE0": 0.62, "HISS": 0.61, "HSE06, relaxed": 0.61}, "barrier_eV": {"r²SCAN": 1.2, "HSE06": 1.21, "DD-PBE0": 1.25, "HISS": 1.32, "HSE06, relaxed": 1.21}, "barrier's_range_across_methods": {"eV": 0.12, "percent_of_their_mean": 10}, "zero-point_change_eV": -0.04, "rates": {"100 °C": {"prefactor_THz": 8.3, "log10_of_the_rate_per_second": {"r²SCAN": -3.3, "HSE06": -3.5, "DD-PBE0": -4.0, "HISS": -4.9, "HSE06, relaxed": -3.4}, "range_in_decades": 1.6, "H's_rate_over_D's": 1.5}, "250 °C": {"prefactor_THz": 6.6, "log10_of_the_rate_per_second": {"r²SCAN": 1.2, "HSE06": 1.1, "DD-PBE0": 0.8, "HISS": 0.1, "HSE06, relaxed": 1.2}, "range_in_decades": 1.1, "H's_rate_over_D's": 1.3}, "400 °C": {"prefactor_THz": 5.9, "log10_of_the_rate_per_second": {"r²SCAN": 3.8, "HSE06": 3.7, "DD-PBE0": 3.4, "HISS": 2.9, "HSE06, relaxed": 3.7}, "range_in_decades": 0.9, "H's_rate_over_D's": 1.3}}}, {"hop": "from two H on metals to one H on metal and a hydroxyl", "saddles_on_the_way": 1, "H_moves_Å": [0.48, 2.22], "film's_change": {"furthest_move": "Ga by 0.75 Å", "move_over_0.5_Å": "1 Ga, 4 O and 3 Zn", "bonds_broken": "4 Ga–O and 1 Zn–O", "bonds_made": "3 Ga–O and 1 Zn–O"}, "saddle": {"its_unstable_mode_moves_most": "H", "hydrogen": [{"nearest_O_Å": 2.462, "its_metals": "Ga at 1.71 Å (3 O), Ga at 1.76 Å (4 O)", "other_H_Å": 3.204, "Bader_charge_e": -0.44}, {"nearest_O_Å": 1.471, "its_metals": "Ga at 1.81 Å (3 O)", "other_H_Å": 3.204, "Bader_charge_e": 0.02}], "atoms_within_3.5_Å_of_the_moving_H_xyz": "H 0.00 0.00 0.00; O -0.49 0.88 -1.08; Ga 1.43 -0.56 0.96; Ga -1.18 -1.27 1.49; Ga -1.62 1.63 0.17; O -2.32 0.16 1.03; O 2.21 -1.19 -0.57; O -0.38 -2.21 -1.74; O -0.62 2.51 1.39; Zn -0.51 -0.65 -2.84; O 2.25 0.94 1.74; H -0.07 -2.42 2.10; Ga 1.41 -2.64 -1.42; Ga -0.09 2.20 -2.50; O -2.36 -2.38 0.51; Zn 1.18 2.53 1.99", "imaginary_wavenumber_cm⁻¹": 1208}, "end": {"hydrogen_is": "one H on metal and a hydroxyl", "hydrogen": [{"nearest_O_Å": 2.465, "its_metals": "Ga at 1.58 Å (4 O), Ga at 2.17 Å (3 O)", "other_H_Å": 4.765, "Bader_charge_e": -0.42}, {"nearest_O_Å": 0.976, "next_O_Å": 2.04, "between_those_O_Å": 3.0, "nearest_O's_metals": "Ga at 1.89 Å (4 O), Ga at 1.97 Å (5 O)", "other_H_Å": 4.765, "Bader_charge_e": 0.61}], "trapped_electrons": {"of_the_highest_filled_level": "Ga with 3 O has 15% (and gains 0.59 e), Ga with 3 O has 15% (and gains 0.68 e)", "closest_of_those_metals": "Ga–Ga at 2.45 Å, against 3.30 in the perfect film"}}, "end_over_the_start_eV": {"r²SCAN": -0.42, "HSE06": -0.44, "DD-PBE0": -0.39, "HISS": -0.28, "HSE06, relaxed": -0.44}, "barrier_eV": {"r²SCAN": 1.23, "HSE06": 1.35, "DD-PBE0": 1.47, "HISS": 1.72, "HSE06, relaxed": 1.32}, "barrier's_range_across_methods": {"eV": 0.49, "percent_of_their_mean": 34}, "zero-point_change_eV": -0.13, "rates": {"100 °C": {"prefactor_THz": 5200.0, "log10_of_the_rate_per_second": {"r²SCAN": -0.9, "HSE06": -2.5, "DD-PBE0": -4.2, "HISS": -7.5, "HSE06, relaxed": -2.1}, "range_in_decades": 6.6, "H's_rate_over_D's": 4.3}, "250 °C": {"prefactor_THz": 1300.0, "log10_of_the_rate_per_second": {"r²SCAN": 3.2, "HSE06": 2.1, "DD-PBE0": 0.9, "HISS": -1.5, "HSE06, relaxed": 2.4}, "range_in_decades": 4.7, "H's_rate_over_D's": 2.4}, "400 °C": {"prefactor_THz": 700.0, "log10_of_the_rate_per_second": {"r²SCAN": 5.6, "HSE06": 4.8, "DD-PBE0": 3.8, "HISS": 2.0, "HSE06, relaxed": 5.0}, "range_in_decades": 3.6, "H's_rate_over_D's": 2.0}}}, {"hop": "from two H on metals to H₂", "saddles_on_the_way": 1, "H_moves_Å": [2.33, 3.83], "film's_change": {"furthest_move": "Ga by 0.77 Å", "move_over_0.5_Å": "3 Ga and 7 O", "bonds_broken": "4 Ga–O and 1 Zn–O", "bonds_made": "3 Ga–O"}, "saddle": {"its_unstable_mode_moves_most": "H", "hydrogen": [{"nearest_O_Å": 2.469, "its_metals": "Ga at 1.62 Å (4 O)", "other_H_Å": 1.192, "Bader_charge_e": -0.32}, {"nearest_O_Å": 2.444, "its_metals": "Ga at 1.69 Å (3 O), Ga at 1.93 Å (3 O)", "other_H_Å": 1.192, "Bader_charge_e": -0.21}], "atoms_within_3.5_Å_of_the_moving_H_xyz": "H 0.00 0.00 0.00; H 0.22 -0.98 0.65; Ga -1.43 0.88 -0.20; Ga 1.31 1.31 -0.53; Ga 0.73 -0.42 2.08; O 2.23 0.47 0.88; O 1.29 -1.70 -1.77; O -2.59 -0.23 -1.16; O -2.27 0.92 1.48; O 1.74 1.12 -2.26; O -1.00 -1.18 2.79; O 0.90 1.26 2.91; Ga 1.15 -0.48 -3.05; O 1.69 2.90 0.29; O -2.29 2.43 -0.52; O -0.63 -0.07 -3.43", "imaginary_wavenumber_cm⁻¹": 832}, "end": {"hydrogen_is": "H₂", "hydrogen": [{"nearest_O_Å": 2.067, "other_H_Å": 0.756, "Bader_charge_e": 0.08}, {"nearest_O_Å": 2.416, "other_H_Å": 0.756, "Bader_charge_e": -0.08}], "trapped_electrons": {"of_the_highest_filled_level": "Ga with 3 O has 18% (and gains 0.75 e), Ga with 3 O has 12% (and gains 0.48 e)", "closest_of_those_metals": "Ga–Ga at 2.44 Å, against 3.30 in the perfect film"}}, "end_over_the_start_eV": {"r²SCAN": -0.7, "HSE06": -0.71, "DD-PBE0": -0.67, "HISS": -0.63, "HSE06, relaxed": -0.71}, "barrier_eV": {"r²SCAN": 1.34, "HSE06": 1.44, "DD-PBE0": 1.53, "HISS": 1.68, "HSE06, relaxed": 1.44}, "barrier's_range_across_methods": {"eV": 0.34, "percent_of_their_mean": 23}, "zero-point_change_eV": -0.07, "rates": {"100 °C": {"prefactor_THz": 62.0, "log10_of_the_rate_per_second": {"r²SCAN": -4.4, "HSE06": -5.6, "DD-PBE0": -6.8, "HISS": -8.9, "HSE06, relaxed": -5.7}, "range_in_decades": 4.6, "H's_rate_over_D's": 2.3}, "250 °C": {"prefactor_THz": 32.0, "log10_of_the_rate_per_second": {"r²SCAN": 0.6, "HSE06": -0.4, "DD-PBE0": -1.2, "HISS": -2.7, "HSE06, relaxed": -0.4}, "range_in_decades": 3.3, "H's_rate_over_D's": 1.8}, "400 °C": {"prefactor_THz": 24.0, "log10_of_the_rate_per_second": {"r²SCAN": 3.3, "HSE06": 2.6, "DD-PBE0": 1.9, "HISS": 0.8, "HSE06, relaxed": 2.6}, "range_in_decades": 2.5, "H's_rate_over_D's": 1.6}}}]}], "note_on_the_runs": "A run of rough relaxations has up to four, with the time of all and the steps of the longest.", "run_times": ["rough r²SCAN relaxations of a search, in our DFT code, 24 runs (175 atoms): 605 to 2,986 s each on 4 vCPUs (AMD EPYC, Intel Xeon).", "rough r²SCAN bands, with their saddles and descents, in our DFT code, 20 runs (175 atoms): 289 to 4,258 s each on 4 vCPUs (AMD EPYC, Intel Xeon).", "r²SCAN saddle search and single point, in our DFT code, 3 runs (175 atoms): 185 to 552 s each on 8 vCPUs (AMD EPYC, Intel Xeon).", "single points in HSE06, DD-PBE0, HISS, with the search for lower states, in our DFT code, 6 runs (175 atoms): 38 to 48 s each on one H100.", "HSE06 saddle search and single point, in our DFT code, 3 runs (175 atoms): 26 to 41 s each on one H100.", "r²SCAN relaxation and single point, in our DFT code, 3 runs (175 atoms): 152 to 485 s each on 8 vCPUs (AMD EPYC, Intel Xeon).", "HSE06 relaxation and single point, in our DFT code, 3 runs (175 atoms): 21 to 27 s each on one H100.", "the whole cell's rough r²SCAN force constants, by finite differences, in our DFT code, 4 runs (175 atoms): 172 to 203 s each on one H100."]}